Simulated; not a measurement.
{"series": "Ti clusters on bare GaAs(110)", "what_changes": "the number of atoms", "about": "These values are gathered from the members' own records, and the series may have further members that aren't given here. A pair of members is compared in the methods that have both. The methods disagree on it if two put it in opposite orders, each by more than any stated margin, and it's otherwise too close to tell if one is within that margin. Signs are counted likewise. A percentage is null where the mean size is within the margin. Agreement between methods doesn't show that they're right.", "quantities": [{"quantity": "energy per atom over the bulk metal, in eV", "methods_and_checks": ["Slab DFT in our DFT code, on the lowest flat and heaped clusters that a search with learned potentials and DFT found. Each semilocal method relaxed those, and any hybrid's or VASP's values are single points. A positive binding is a gain. One that breaks or much stretches a bond of the slab counts as reacted, and is used only where no other was found, or where most clusters react. A cluster is heaped if an atom sits on top of others, or stands over 1.2 Å above one and clearly further from the slab, so an upright one counts. Any other is called flat, and can be tilted, puckered or even three-dimensional. Either may be a saddle. This method missed our own marks against measurements. In r²SCAN+rVV10, dimers' binding on metals had a median error of 47% (0.09 eV; always guessing the measured median gives 34%), too strong in 6 of 14, with the right sign in 10 of 11 changes over 0.1 eV. Lone atoms' binding, nearly all on metals, had a median error of 26% (0.53 eV; always guessing the measured median gives 15%), too strong in 21 of 26, with the right sign in 48 of 62 changes over 0.1 eV. Whether the flat cluster of six is the lower gave the observed wetting in 50 of 59 pairs, and wrongly said 'wets' in 9 and 'does not wet' in 0, while guessing that metals alone are wetted gets 50. No nitride, silica or passivated face was among these. The search can miss a form's lowest cluster, and the slab, its mesh or a sheet's cell can be too small. A search of twice the effort from another seed, on 25 random pairs whose surface mostly stays intact, ended over 0.1 eV lower for 8 of 129 structures and as much higher for 1 (by at most 1.2 eV, or 11% of that one's binding against free atoms). It found 6 forms that the first hadn't, and missed 3. With a denser mesh (and a metal one layer thicker) or a wider sheet, the binding per atom of 12 clusters of four against free atoms moved by at most 0.09 eV (2%). Heaped less flat moved by at most 0.11 eV (10% of its mean size), but for one case whose new search missed the lowest heap, by 2.0 eV."], "members": [{"member": "2 atoms", "note": "The surface reacts, and a lower structure may well have been missed.", "r²SCAN+rVV10": 0.76, "PBEsol": 0.74, "rev-vdW-DF2": 0.65}, {"member": "3 atoms", "note": "The surface reacts, and a lower structure may well have been missed.", "r²SCAN+rVV10": 0.44, "PBEsol": 0.32, "rev-vdW-DF2": 0.35}], "agreement": {"margin": 0.04, "all methods": {"on_each_member's_sign": {"agree": 2, "disagree": 0}, "on_each_pair's_order": {"agree": 1, "disagree": 0}}, "PBEsol against r²SCAN+rVV10": {"on_each_member's_sign": {"agree": 2, "disagree": 0}, "on_each_pair's_order": {"agree": 1, "disagree": 0}, "mean_difference": -0.07, "mean_absolute_difference_as_percent_of_the_mean_size": 11.7, "mean_absolute_difference_in_changes_between_members_as_percent_of_their_mean_size": 31.2}, "rev-vdW-DF2 against r²SCAN+rVV10": {"on_each_member's_sign": {"agree": 2, "disagree": 0}, "on_each_pair's_order": {"agree": 1, "disagree": 0}, "mean_difference": -0.1, "mean_absolute_difference_as_percent_of_the_mean_size": 16.7, "mean_absolute_difference_in_changes_between_members_as_percent_of_their_mean_size": 6.2}}}]}